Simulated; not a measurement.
{"property": "cleavage", "host": "ZrO2", "host_structure": "tetragonal", "plane": "(1 0 0)", "series": ["The cleavage of tetragonal ZrO2", "The cleavage of tetragonal crystals on (1 0 0)"], "definition": "The work of separation is the energy to part the crystal at a cut, per unit area, and so is the sum of the two new faces' energies. The rigid one moves the two sides apart with no atom relaxed, and the traction is its slope with the opening. The cut is the one with the lowest relaxed work that was found in the plane's own cell, and the lowest work also counts any wider cell that was searched. Griffith's toughness is the stress intensity at which a sharp mode-I crack on this plane releases the lowest work, by anisotropic elasticity in plane strain. It is given as a range over the directions of the crack's front. It leaves out lattice trapping and plastic flow, so a ductile metal's real toughness is far higher. The z axis is the plane's normal, so a slab's upper face is (1 0 0).", "method": "r²SCAN in VASP 6.6.1 (a patched build), on 30 atoms that are 18.0 Å thick, in a cell of 3.60 × 5.23 Å, with about 12.5 Å of vacuum once they're apart. The learned potential PET-MAD ranked 11 cuts of the plane's own cell, and searched the lowest for other forms, in 84 relaxations from shakes and bursts of heat. It searched 3 doubled cells likewise, for reconstructions and stepped cuts, in 3096 more. r²SCAN then relaxed the starts that are listed, and every value and structure here is DFT's. No atom was added or removed, and a reconstruction of a longer period would be missed. Forms in which N or O pairs as in a molecule were left out, where there was any other. Proposed forms in which a layer peels off were left out, since in a metastable crystal they begin another phase. So were clean faces on which the search's heat or hard shakes had put an atom on another element's site, or sunk one metal below another, which takes diffusion. The slab's middle, with 6 of its atoms, was held as in the crystal. The rest was relaxed on 12 k-points, and the energy is on 32 k-points, with Gaussian smearing of 0.07 eV and, where its faces differ, a dipole correction. A relaxation had that only if the slab has a gap and its two vacuum levels differ by over 1 eV. The closed cell has the same points in the plane, and its cut was opened by lengthening its third vector. All values are from plane waves to 600 eV and the PAW datasets Zr_sv_GW and O_GW_new. Stresses were corrected for the basis's Pulay stress. Moments, parallel on each face, were tried on the atoms that lose bonds, in the rigid cut and in any low slab with a gap under 0.6 eV. A magnetic state is given if it's over 4 meV lower, so where moments are just setting in, a traction can be too high by a few per cent of the peak. PBEsol and r²SCAN+rVV10 repeated the key energies, and the traction at r²SCAN's peak, as single points on its structures, strained to their own lattices, but for r²SCAN+rVV10, which is on r²SCAN's. HSE06 repeated the relaxed work on the unstrained structures and 12 k-points, with r²SCAN's change to the finer mesh added. The other functionals had the starting moments of r²SCAN's magnetic states, and tried no others. Bader's charges are from critic2. Neighbours are listed out to 2.53 Å, or to 1.22 times the nearest one's distance if that is more, and gaps are those on the k-mesh. There is no spin–orbit coupling, zero-point motion or temperature.", "known_errors": "On the cases calculated so far, the main method missed its check against published measurements, most of them taken from abstracts or at second hand: Griffith's toughness was off by 31% (0.18 MPa√m) at the median of 37 measured planes of brittle crystals, and too low in 25, and the order was right in 92% of the pairs whose measurements differ by over 30%. The plane of lowest toughness was one that is seen to cleave most readily in 36 of 47 crystals. In a sample of planes, a finer k-mesh or a thicker slab moved the work by under 1%, but by 3% where a face reconstructs deeply. Single points in a second code, our DFT code, on the same structures gave most works within 2%, and all within about 4%. With dispersion a slab still attracts its images: twice the vacuum raised such functionals' works by up to 0.013 J/m², which is 3% of a layered crystal's. A harder search of the wider cells was then added wherever a wider form competes, except in metallic elements, but such a plane may have a still lower one. The traction is that of the cut of the lowest rigid work, and on the learned potential another cut's peak is over 10% lower in 4% of planes.", "doubts": ["Some of these results are doubtful; see the notes after them."], "rigid_work_of_separation_J_per_m2": {"r2SCAN": 4.62, "PBEsol": 4.39, "r2SCAN+rVV10": 5.08}, "relaxed_work_of_separation_J_per_m2": {"r2SCAN": 2.85, "PBEsol": 2.65, "r2SCAN+rVV10": 3.36, "HSE06": 2.62}, "agreement_on_the_lowest_work": "The methods span 0.74 J/m², or 26% of their mean size.", "peak_traction_GPa": {"r2SCAN": 33.3, "PBEsol": 32.6, "r2SCAN+rVV10": 34.7}, "agreement_on_the_traction": "The methods span 2.1 GPa, or 6% of their mean size.", "opening_at_the_peak_r2SCAN_ang": 0.49, "Griffith_toughness_r2SCAN_MPa_sqrt_m": [0.73, 0.96], "stiffness_along_the_normal_r2SCAN_GPa": 375, "cut": {"bonds_broken_in_the_cell": "2 Zr–O of 2.07 Å, 2 Zr–O of 2.40 Å", "outermost_atoms": "1 Zr + 2 O on both faces", "gap_between_its_atomic_planes_ang": 1.8, "bonds_broken_per_nm2": 21.2, "rigid_work_per_broken_bond_r2SCAN_eV": 1.36}, "perfect_crystal_r2SCAN": {"space_group": "P4_2/nmc (137)", "conventional_cell_to_which_the_indices_refer": {"a_ang": 3.601, "c_ang": 5.228}, "gap_eV": 4.59, "atoms": [{"element": "Zr", "neighbours_ang": "4 O at 2.074, 4 O at 2.399", "bader_charge_e": 2.69}, {"element": "O", "neighbours_ang": "2 Zr at 2.074, 2 Zr at 2.399", "bader_charge_e": -1.34}]}, "rigid_opening_r2SCAN": {"columns": ["opening_ang", "energy_J_per_m2", "traction_GPa", "gap_eV"], "rows": ["0 | 0.0 | 0.0 | 4.59", "0.15 | 0.17 | 20.5 | 4.41", "0.3 | 0.559 | 30.1 | 4.19", "0.45 | 1.039 | 33.2 | 4.0", "0.49 | 1.172 | 33.3 | 3.96", "0.6 | 1.535 | 32.5 | 3.84", "0.8 | 2.15 | 28.9 | 3.68", "1.05 | 2.797 | 22.9 | 3.48", "1.4 | 3.462 | 15.4 | 3.3", "1.9 | 4.032 | 8.12 | 2.8", "2.6 | 4.4 | 3.16 | 2.32", "3.6 | 4.57 | 0.81 | 2.13", "apart | 4.622 | – | 2.45"]}, "starts_on_the_coarser_mesh_r2SCAN": [{"start": "the rigid cut", "work_J_per_m2": 2.85, "ended": "as the one given"}, {"start": "a shake of the best", "work_J_per_m2": 2.85}], "relaxed_slab_r2SCAN": {"slab_gap_eV": 3.95, "ionisation_energy_of_the_highest_filled_level_which_may_be_a_surface_state_eV": 5.85, "outermost_atoms_of_either_face": [{"element": "O", "depth_ang": 0.0, "moved_outwards_ang": 0.17, "moved_sideways_ang": 0.86, "neighbours_ang": "1 Zr at 2.114, 2 Zr at 2.162, 1 O at 2.456", "bader_charge_e": -1.32}, {"element": "O", "depth_ang": 0.06, "moved_outwards_ang": 0.11, "moved_sideways_ang": 1.02, "neighbours_ang": "1 Zr at 2.032, 2 Zr at 2.249, 1 O at 2.456", "bader_charge_e": -1.32}, {"element": "Zr", "depth_ang": 0.36, "moved_outwards_ang": -0.19, "moved_sideways_ang": 0.75, "neighbours_ang": "2 O at 2.021, 2 O at 2.162, 2 O at 2.249", "bader_charge_e": 2.62}, {"element": "Zr", "depth_ang": 1.57, "moved_outwards_ang": 0.4, "moved_sideways_ang": 0.68, "neighbours_ang": "1 O at 2.032, 1 O at 2.114, 3 O at 2.160, 2 O at 2.299", "bader_charge_e": 2.66}, {"element": "O", "depth_ang": 1.83, "moved_outwards_ang": 0.14, "moved_sideways_ang": 0.55, "neighbours_ang": "1 Zr at 2.023, 2 Zr at 2.160", "bader_charge_e": -1.3}], "structure": {"cell_ang": [[3.601, 0.0, 0.0], [0.0, 5.228, 0.0], [0.0, 0.0, 28.7]], "atoms_ang": ["Zr 0.000 -0.745 6.436", "O -1.801 -1.886 6.077", "O -1.801 -4.659 6.142", "Zr -1.801 -3.297 7.650", "O 0.000 -2.133 7.909", "O 0.000 -4.686 7.992", "Zr 0.000 -0.126 9.997", "O -1.801 -1.111 9.941", "O -1.801 -3.762 9.761", "Zr -1.801 -2.667 11.555", "O 0.000 -1.605 11.663", "O 0.000 -4.181 11.642", "Zr 0.000 0.000 13.453", "O -1.801 -1.029 13.453", "O -1.801 -3.643 13.453", "Zr -1.801 -2.614 15.254", "O 0.000 -1.585 15.254", "O 0.000 -4.198 15.254", "Zr 0.000 0.053 17.151", "O -1.801 -1.009 17.043", "O -1.801 -3.660 17.064", "Zr -1.801 -2.488 18.709", "O 0.000 -1.503 18.766", "O 0.000 -4.079 18.945", "Zr 0.000 0.684 21.056", "O -1.801 -0.480 20.798", "O -1.801 -3.156 20.715", "Zr -1.801 -1.868 22.270", "O 0.000 -0.728 22.630", "O 0.000 -3.183 22.565"]}}, "notes_on_the_results": {"doubts": ["The clean slab's relaxation reaches its held middle, whose bonds changed by up to 4.5% and whose forces reach 1.1 eV/Å. So a thicker slab may give a lower work."]}, "run_times": ["r²SCAN relaxation of the crystal, in VASP (6 atoms): 273 s on 16 vCPUs (AMD EPYC).", "a search of cuts and their faces on the learned potential PET-MAD (30 atoms): 251 s on 16 vCPUs (AMD EPYC).", "r²SCAN relaxation of a slab, in VASP (30 atoms): 5,846 s on 16 vCPUs (AMD EPYC).", "r²SCAN relaxation of a slab, from a shake, in VASP (30 atoms): 2,170 s on 16 vCPUs (AMD EPYC).", "r²SCAN single point of the closed cell, in VASP, 2 runs (30 atoms): 326 to 336 s each on 16 vCPUs (AMD EPYC).", "r²SCAN single point of a slab, in VASP, 3 runs (30 atoms): 207 to 1,285 s each on 16 vCPUs (AMD EPYC, Intel Xeon).", "r²SCAN single point of a partly opened cut, in VASP, 11 runs (30 atoms): 186 to 606 s each on 16 vCPUs (AMD EPYC, Intel Xeon).", "PBEsol relaxation of the crystal, in VASP (6 atoms): 50 s on 16 vCPUs (AMD EPYC).", "PBEsol single point of the closed cell, in VASP (30 atoms): 163 s on 16 vCPUs (AMD EPYC).", "PBEsol single point of a slab, in VASP, 2 runs (30 atoms): 231 to 355 s each on 16 vCPUs (AMD EPYC).", "PBEsol single point of a partly opened cut, in VASP (30 atoms): 164 s on 16 vCPUs (Intel Xeon).", "r²SCAN+rVV10 single point of the closed cell, in VASP (30 atoms): 369 s on 16 vCPUs (AMD EPYC).", "r²SCAN+rVV10 single point of a slab, in VASP, 2 runs (30 atoms): 586 to 644 s each on 16 vCPUs (AMD EPYC, Intel Xeon).", "r²SCAN+rVV10 single point of a partly opened cut, in VASP (30 atoms): 453 s on 16 vCPUs (AMD EPYC).", "HSE06 single point of the closed cell, in VASP (30 atoms): 3,109 s on 32 vCPUs (AMD EPYC).", "HSE06 single point of a slab, in VASP (30 atoms): 3,633 s on 32 vCPUs (AMD EPYC).", "a search of faces in a wider cell on the learned potential PET-MAD, 6 runs (60 atoms): 2,127 to 6,018 s each on 16 vCPUs (AMD EPYC, Intel Xeon).", "r²SCAN phonons and stiffness of the unstrained crystal, in VASP (24 atoms): 477 s on 32 vCPUs (AMD EPYC)."]}